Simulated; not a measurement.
{"property": "cleavage with guests", "host": "Al", "host_structure": "fcc", "plane": "(1 1 1)", "guest": "Ta on Al sites", "coverage": "3.63 per nm², which is 1 in 4 of the plane's own cells", "series": ["The cleavage of fcc Al on (1 1 1), with guests on Al sites, 1 in 4 cells", "The cleavage of fcc Al on (1 1 1), with Ta on Al sites"], "definition": "The guests lie in an ordered sheet at the cut. The work of separation is the energy to part the crystal at a cut, per unit area, and so is the sum of the two new faces' energies. The rigid one moves the two sides apart with no atom relaxed, and the traction is its slope with the opening. The relaxed work's change for each guest is the guest's energy on the new face less that in the crystal, which is the segregation energy in Rice and Wang's theory of embrittlement. A negative one weakens the crystal. The number of guests is fixed, as in a fast fracture, and every cell is neutral. The relaxed work takes them from their lowest form in the crystal to their lowest on a face, and the rigid one parts the crystal as it has relaxed around them. The rigid values are those of one cut. The cut one layer further along, or one that leaves the guests on the other half, can be weaker. Other defects of the same atoms in the crystal, such as an interstitial guest beside a vacancy, weren't searched, and may be lower. The z axis is the plane's normal, so a slab's upper face is (1 1 1).", "method": "r²SCAN in VASP 6.6.1 (a patched build), on 28 sites that are 16.1 Å thick, in a cell of 5.64 × 5.64 Å at 60°, with about 12.5 Å of vacuum once they're apart. The learned potential PET-MAD ranked the plane's cuts, of which r²SCAN's lowest was taken, and searched the clean faces for a reconstruction in this cell. It then relaxed the guest from the faces' outermost Al sites, and from each sort of Al site in the crystal, in 22 relaxations. r²SCAN relaxed the lowest forms, and every value and structure here is DFT's. In the crystal the plane's lattice and the cell's lean were held, and its height relaxed on the coarser mesh, so the traction at no opening isn't quite zero. Moments were tried with the guest in the crystal and on a face. Proposed forms in which a layer peels off, or a whole dense plane of a clean face slides onto other sites, were left out, since in a metastable crystal they begin another phase. The slab's middle, with 4 of its atoms, was held as in the crystal. The rest was relaxed on 48 k-points, and the energy is on 121 k-points, with Methfessel–Paxton smearing of 0.4 eV and, where its faces differ, a dipole correction. A relaxation had that only if the slab has a gap and its two vacuum levels differ by over 1 eV. The closed cell has the same points in the plane, and its cut was opened by lengthening its third vector, with fewer points along that as it opens, which can move the curve's tail by up to 3% of the work. All values are from plane waves to 600 eV and the PAW datasets Al and Ta_sv_GW. Stresses were corrected for the basis's Pulay stress. The clean cells were run without spin. PBEsol, RPBE and r²SCAN+rVV10 repeated the key energies, and the traction at r²SCAN's peak, as single points on its structures, strained to their own lattices, but for r²SCAN+rVV10, which is on r²SCAN's. The other functionals had the starting moments of r²SCAN's magnetic states, and tried no others. Bader's charges are from critic2. Neighbours are listed out to 3.44 Å, or to 1.22 times the nearest one's distance if that is more, and gaps are those on the k-mesh. There is no spin–orbit coupling, zero-point motion or temperature.", "known_errors": "On the cases calculated so far, the main method missed its check against published measurements, most of them taken from abstracts or at second hand: against solutes' measured enthalpies of segregation to elements' surfaces, the sign was right in 63 of 69. The size was off by 85% (0.33 eV) at the median of 30, and typically 1.7 times the measured one, and the order was right in 87% of the pairs whose measurements differ by over 30%. In a few tests, a finer k-mesh, a thicker slab or single points in a second code, our DFT code, moved a guest's change in the relaxed work by about 0.01 eV, or under 1% of its cell's work. A harder search of 9 random cases moved none by over 0.01 eV. Those forms are included, but a face, or a guest on a site, may have a lower one too. The changes in the rigid work and the traction depend far more on the guest's form, and on how it lies to the cut: with N in AlN, two equally low forms give the first as 0.0 and −1.0 eV. ", "change_in_the_relaxed_work_eV_per_guest": {"r2SCAN": 0.39, "PBEsol": 0.53, "RPBE": 0.45, "r2SCAN+rVV10": 0.43}, "agreement_on_that_change": "The methods agree on the sign. They span 0.14 eV, or 31% of their mean size.", "change_in_the_relaxed_work_percent": {"r2SCAN": 12.0, "PBEsol": 15.5, "RPBE": 16.5, "r2SCAN+rVV10": 11.5}, "change_in_the_rigid_work_eV_per_guest": {"r2SCAN": 0.61, "PBEsol": 0.77, "RPBE": 0.66, "r2SCAN+rVV10": 0.66}, "change_in_the_peak_traction_percent": {"r2SCAN": 16.7, "PBEsol": 25.6, "RPBE": 23.7, "r2SCAN+rVV10": 17.1}, "agreement_on_the_traction's_change": "The methods agree on the sign. They span 8.9 percentage points, or 43% of their mean size.", "relaxed_work_of_separation_J_per_m2": {"with_guests": {"r2SCAN": 2.12, "PBEsol": 2.26, "RPBE": 1.764, "r2SCAN+rVV10": 2.46}, "clean": {"r2SCAN": 1.89, "PBEsol": 1.954, "RPBE": 1.514, "r2SCAN+rVV10": 2.2}}, "peak_traction_GPa": {"with_guests": {"r2SCAN": 15.9, "PBEsol": 15.3, "RPBE": 13.4, "r2SCAN+rVV10": 16.4}, "clean": {"r2SCAN": 13.6, "PBEsol": 12.1, "RPBE": 10.8, "r2SCAN+rVV10": 14.0}}, "cut": {"bonds_broken_in_the_cell": "12 Al–Al of 2.82 Å", "outermost_atoms": "4 Al on both faces", "gap_between_its_atomic_planes_ang": 2.3}, "perfect_crystal_r2SCAN": {"space_group": "Fm-3m (225)", "conventional_cell_to_which_the_indices_refer": {"a_ang": 3.988}, "atoms": [{"element": "Al", "neighbours_ang": "12 Al at 2.820", "bader_charge_e": 0.0}]}, "guest_in_the_crystal_r2SCAN": {"distance_from_the_cut's_middle_ang": 1.15, "neighbours_ang": "12 Al at 2.824", "bader_charge_e": -0.81, "expansion_along_the_normal_on_the_coarser_mesh_ang": 0.02, "that_on_the_finer_mesh_estimated_from_its_remaining_stress_ang": 0.08, "starts_on_the_coarser_mesh": [{"start": "one of the search's", "ended": "as the one given"}], "structure": {"cell_ang": [[5.64, 0.0, 0.0], [2.82, 4.884, 0.0], [-2.82, -1.628, 16.138]], "atoms_ang": ["Al 1.410 0.814 1.205", "Al 2.824 1.631 3.461", "Al 4.230 2.442 5.749", "Al 5.638 3.255 8.065", "Al 7.050 4.070 10.343", "Al 8.458 4.884 12.676", "Al 2.818 3.257 1.157", "Al 4.230 4.065 3.461", "Al 5.638 4.886 5.767", "Al 7.050 5.701 8.065", "Al 8.464 6.510 10.372", "Al 9.870 7.329 12.676", "Al 11.280 8.141 14.986", "Al 4.230 0.812 1.157", "Al 5.636 1.631 3.461", "Al 7.050 2.439 5.767", "Al 8.462 3.255 8.065", "Al 9.870 4.075 10.372", "Al 11.282 4.884 12.676", "Al 12.690 5.699 14.986", "Al 5.642 3.257 1.157", "Al 7.050 4.070 3.490", "Al 8.462 4.886 5.767", "Al 9.870 5.699 8.084", "Al 11.276 6.510 10.372", "Al 12.690 7.327 12.628", "Al 14.100 8.141 14.986", "Ta 9.870 5.699 14.986"]}}, "guest_on_a_face_r2SCAN": {"face": "upper", "height_over_the_host's_outermost_atom_ang": -0.27, "neighbours_ang": "3 Al at 2.719, 6 Al at 2.833", "bader_charge_e": -0.92, "work_function_eV": {"upper_face": 4.16, "lower_face": 4.08}, "starts_on_the_coarser_mesh": [{"start": "one of the search's", "ended": "as the one given"}], "structure": {"cell_ang": [[5.64, 0.0, 0.0], [2.82, 4.884, 0.0], [0.0, 0.0, 26.3]], "atoms_ang": ["Al 1.407 0.811 6.207", "Al 2.819 1.626 8.526", "Al 4.227 2.439 10.833", "Al 5.637 3.253 13.158", "Al 7.047 4.067 15.470", "Al 8.456 4.881 17.759", "Al 2.820 3.252 6.201", "Al 4.227 4.066 8.526", "Al 5.632 4.884 10.836", "Al 7.047 5.696 13.158", "Al 8.460 6.508 15.464", "Al 9.867 7.325 17.759", "Al 11.279 8.137 20.209", "Al 4.227 0.814 6.201", "Al 5.636 1.626 8.526", "Al 7.047 2.434 10.836", "Al 8.457 3.253 13.158", "Al 9.867 4.071 15.464", "Al 11.278 4.881 17.759", "Al 12.687 5.698 20.209", "Al 5.634 3.252 6.201", "Al 7.047 4.067 8.529", "Al 8.462 4.884 10.836", "Al 9.867 5.696 13.158", "Al 11.274 6.508 15.464", "Al 12.687 7.324 17.764", "Al 14.095 8.137 20.209", "Ta 9.867 5.696 19.936"]}}, "clean_slab_r2SCAN": {"work_function_eV": 4.08, "largest_move_from_the_crystal's_sites_ang": 0.04}, "rigid_opening_with_guests_r2SCAN": {"columns": ["opening_ang", "energy_J_per_m2", "traction_GPa"], "rows": ["0 | 0.0 | -0.84", "0.25 | 0.165 | 12.2", "0.45 | 0.452 | 15.7", "0.52 | 0.562 | 15.9", "0.65 | 0.767 | 15.4", "0.9 | 1.121 | 12.7", "1.4 | 1.626 | 7.69", "2.2 | 2.022 | 2.97", "apart | 2.249 | –"]}, "rigid_opening_clean_r2SCAN": {"columns": ["opening_ang", "energy_J_per_m2", "traction_GPa"], "rows": ["0 | 0.0 | 0.33", "0.25 | 0.172 | 11.3", "0.45 | 0.427 | 13.6", "0.65 | 0.695 | 12.9", "0.9 | 0.986 | 10.3", "1.4 | 1.387 | 5.84", "2.2 | 1.692 | 2.41", "apart | 1.893 | –"]}, "run_times": ["r²SCAN relaxation of the crystal, in VASP (1 atoms): 97 s on 16 vCPUs (AMD EPYC).", "a search of cuts and their faces on the learned potential PET-MAD (7 atoms): 77 s on 16 vCPUs (AMD EPYC).", "r²SCAN relaxation of a slab, in VASP (7 atoms): 46 s on 16 vCPUs (AMD EPYC).", "r²SCAN relaxation of a slab, from a shake, in VASP (7 atoms): 198 s on 16 vCPUs (AMD EPYC).", "a search of faces in a wider cell on the learned potential PET-MAD (28 atoms): 206 s on 16 vCPUs (AMD EPYC).", "r²SCAN relaxation of a slab, in VASP, 2 runs (28 atoms): 111 to 335 s each on 32 vCPUs (AMD EPYC).", "r²SCAN relaxation of a slab, from a shake, in VASP (28 atoms): 769 s on 32 vCPUs (AMD EPYC).", "a search of a guest's sites on the learned potential PET-MAD (28 atoms): 87 s on 16 vCPUs (AMD EPYC).", "r²SCAN single point of the closed cell, in VASP, 3 runs (28 atoms): 97 to 218 s each on 32 vCPUs (AMD EPYC, Intel Xeon).", "r²SCAN single point of a slab, in VASP, 4 runs (28 atoms): 180 to 1,183 s each on 32 vCPUs (AMD EPYC, Intel Xeon).", "r²SCAN single point of a partly opened cut, in VASP, 13 runs (28 atoms): 197 to 379 s each on 32 vCPUs (AMD EPYC, Intel Xeon).", "PBEsol relaxation of the crystal, in VASP (1 atoms): 20 s on 16 vCPUs (AMD EPYC).", "PBEsol single point of the closed cell, in VASP, 2 runs (28 atoms): 165 to 180 s each on 32 vCPUs (AMD EPYC).", "PBEsol single point of a slab, in VASP, 4 runs (28 atoms): 73 to 148 s each on 32 vCPUs (AMD EPYC, Intel Xeon).", "PBEsol single point of a partly opened cut, in VASP, 2 runs (28 atoms): 100 to 181 s each on 32 vCPUs (AMD EPYC).", "RPBE relaxation of the crystal, in VASP (1 atoms): 23 s on 16 vCPUs (AMD EPYC).", "RPBE single point of the closed cell, in VASP, 2 runs (28 atoms): 101 to 173 s each on 32 vCPUs (AMD EPYC).", "RPBE single point of a slab, in VASP, 4 runs (28 atoms): 60 to 265 s each on 32 vCPUs (AMD EPYC).", "RPBE single point of a partly opened cut, in VASP, 2 runs (28 atoms): 137 to 354 s each on 32 vCPUs (AMD EPYC).", "r²SCAN+rVV10 single point of the closed cell, in VASP, 2 runs (28 atoms): 144 to 200 s each on 32 vCPUs (AMD EPYC, Intel Xeon).", "r²SCAN+rVV10 single point of a slab, in VASP, 4 runs (28 atoms): 183 to 372 s each on 32 vCPUs (AMD EPYC).", "r²SCAN+rVV10 single point of a partly opened cut, in VASP, 2 runs (28 atoms): 382 to 542 s each on 32 vCPUs (AMD EPYC).", "r²SCAN trial of moments, in VASP, 2 runs (28 atoms): 207 to 399 s each on 32 vCPUs (AMD EPYC, Intel Xeon).", "r²SCAN relaxation of the crystal with its guest, in VASP (28 atoms): 277 s on 32 vCPUs (AMD EPYC)."]}